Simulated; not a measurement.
{"property": "segregation of a dopant, solute or vacancy to a planar fault", "host": "Pt", "host_structure": "fcc", "fault": "coherent twin boundary on (1 1 1)", "guest": "interstitial C", "series": ["Interstitials at the coherent twin boundary on (1 1 1) in fcc Pt"], "definition": "A segregation energy is that of the cell with the guest at a site, less that with it at the reference, 6.2 Å from the fault's middle. A negative one means that the fault binds the guest.", "method": "r²SCAN, with plane waves and PAW, in a fixed periodic cell of 192 sites, in which the faults lie 18 Å apart and the guest 9.7 Å from its images. The learned potential PET-MAD, which knows no charge, relaxed 10 starts, in the empty spheres near the fault and far from it. r²SCAN relaxed every atom from 6 starts, among them the potential's lowest forms, keeping each start's symmetry. The plane waves faded out smoothly about a cutoff of 570 eV, with Gaussian smearing of 0.2 eV, and energies are taken to zero width. It was relaxed on 4×4×1 k-points, and its energy is on 7×7×2. The DFT code's search for lower electronic states ran on each final structure, on the coarser mesh, and included magnetic ones. PBEsol and RPBE repeated the main sites as single points on r²SCAN's structures, at 390 and 390 eV. The structures were scaled by 0.994 for PBEsol and 1.013 for RPBE, which brings the pure host to that functional's own volume. There is no spin–orbit coupling, and no vibration or temperature. Neighbours are listed out to 3.40 Å, or to 1.22 times the nearest one's distance if that is more.", "known_errors": "These segregation energies haven't been checked against measurements. Wider or longer cells, or denser k-meshes, moved the energies of ten substitutional solutes in nonmagnetic elemental metals by 0.005 eV (5%) on average, and at most by 0.02. Larger cells weren't tried in compounds. A search with three times the starts and no symmetry changed one of 13 cases drawn at random, none of them an interstitial, by over 0.01 eV. That was Ni in TiN, by 0.06, which can leave its site in several directions. A metal's expansion is an estimate, corrected by the finer mesh's stress and a guessed stiffness, and can differ by 0.05 Å from its relaxed structure's.", "segregation_energy_on_the_lowest_site_found_in_the_fault's_own_layers_eV": {"r2SCAN": -0.177, "PBEsol": -0.17, "RPBE": -0.149}, "agreement": "The methods agree on the sign. They span 0.028, or 17% of their mean size.", "sites": [{"height_ang": -0.59, "segregation_energy_eV": {"r2SCAN": -0.019}, "r2SCAN": {"neighbours_ang": "1 Pt at 1.911, 3 Pt at 1.920, 1 Pt at 2.963, 3 Pt at 3.250, 6 Pt at 3.281", "bader_charge_e": -0.24, "segregation_on_the_coarser_mesh_eV": 0.0}}, {"height_ang": -1.11, "segregation_energy_eV": {"r2SCAN": 0.081}, "r2SCAN": {"neighbours_ang": "3 Pt at 2.049, 3 Pt at 2.071", "bader_charge_e": -0.42, "segregation_on_the_coarser_mesh_eV": 0.098}}, {"height_ang": -1.67, "segregation_energy_eV": {"r2SCAN": -0.177, "PBEsol": -0.17, "RPBE": -0.149}, "r2SCAN": {"neighbours_ang": "4 Pt at 1.918, 3 Pt at 3.261, 6 Pt at 3.270, 3 Pt at 3.346", "bader_charge_e": -0.26, "segregation_on_the_coarser_mesh_eV": -0.164}}, {"height_ang": -3.42, "segregation_energy_eV": {"r2SCAN": 0.32}, "r2SCAN": {"neighbours_ang": "3 Pt at 2.045, 3 Pt at 2.056", "bader_charge_e": -0.39, "segregation_on_the_coarser_mesh_eV": 0.326}}, {"height_ang": -6.25, "role": "the reference", "stands_at_eV": 0.0, "r2SCAN": {"neighbours_ang": "4 Pt at 1.913, 3 Pt at 3.257, 6 Pt at 3.269, 3 Pt at 3.327", "bader_charge_e": -0.25}}, {"height_ang": -7.98, "segregation_energy_eV": {"r2SCAN": 0.348}, "r2SCAN": {"neighbours_ang": "6 Pt at 2.051", "bader_charge_e": -0.4, "segregation_on_the_coarser_mesh_eV": 0.354}}], "relaxation_volume_at_the_reference_from_the_cell's_pressure_r2SCAN_ang3": 11.2, "clean_fault_r2SCAN": {"energy_mJ_per_m2": 163, "expansion_along_the_normal_ang": 0.04, "volume_for_each_site_ang3": 15.34}, "perfect_crystal_r2SCAN": {"space_group": "Fm-3m (225)", "unstrained_cell_to_which_the_indices_refer": {"a_ang": 3.942, "b_ang": 3.942, "c_ang": 3.942, "alpha": 90.0, "beta": 90.0, "gamma": 90.0}, "bulk_modulus_at_fixed_shape_and_sites_GPa": 271}, "structures_r2SCAN": {"about": "The atoms are those nearest the guest, in Å from it, with z along the fault's normal.", "cell_ang": [[8.361, -4.827, 0.0], [0.0, 9.655, 0.0], [0.0, 0.0, 36.49]], "at_a_height_of_-1.67_ang": ["C 0.000 0.000 0.000", "Pt 0.000 0.000 1.915", "Pt -1.549 -0.894 -0.694", "Pt 0.000 1.788 -0.694", "Pt 1.549 -0.894 -0.694", "Pt 2.770 1.599 -0.639", "Pt 0.000 -3.198 -0.639", "Pt -2.770 1.599 -0.639", "Pt 1.403 2.421 1.691", "Pt 2.799 0.005 1.691", "Pt -1.395 -2.426 1.691", "Pt 1.395 -2.426 1.691", "Pt -2.799 0.005 1.691", "Pt -1.403 2.421 1.691", "Pt 1.387 0.801 -2.938", "Pt 0.000 -1.602 -2.938", "Pt -1.387 0.801 -2.938", "Pt -1.395 4.085 -0.644", "Pt 2.840 -3.251 -0.644", "Pt -1.423 -0.821 4.062", "Pt 0.000 1.643 4.062", "Pt 1.423 -0.821 4.062", "Pt -2.838 -1.638 -2.966", "Pt 2.838 -1.638 -2.966", "Pt 0.000 3.277 -2.966", "Pt -4.177 -2.412 1.678", "Pt 0.000 4.824 1.678", "Pt 4.177 -2.412 1.678", "Pt 2.775 1.602 3.997", "Pt 0.000 -3.204 3.997"], "at_the_reference": ["C 0.000 0.000 0.000", "Pt 0.000 0.000 1.911", "Pt 1.552 0.896 -0.673", "Pt 0.000 -1.792 -0.673", "Pt -1.552 0.896 -0.673", "Pt -2.771 -1.600 -0.606", "Pt 2.771 -1.600 -0.606", "Pt 0.000 3.200 -0.606", "Pt 1.398 2.420 1.695", "Pt 2.795 0.001 1.695", "Pt -1.397 -2.421 1.695", "Pt 1.397 -2.421 1.695", "Pt -2.795 0.001 1.695", "Pt -1.398 2.420 1.695", "Pt -1.389 -0.802 -2.915", "Pt 0.000 1.604 -2.915", "Pt 1.389 -0.802 -2.915", "Pt 1.397 -4.084 -0.612", "Pt -2.838 3.252 -0.612", "Pt -1.422 -0.821 4.043", "Pt 0.000 1.642 4.043", "Pt 1.422 -0.821 4.043", "Pt 2.839 1.639 -2.941", "Pt 0.000 -3.278 -2.941", "Pt -2.839 1.639 -2.941", "Pt 2.779 1.604 3.967", "Pt 0.000 -3.208 3.967", "Pt -2.779 1.604 3.967", "Pt -4.176 -2.411 1.683", "Pt 0.000 4.822 1.683"]}, "run_times": ["r²SCAN relaxation of the perfect crystal, in the DFT code (1 atoms): 16 s on 8 vCPUs (AMD EPYC).", "r²SCAN relaxation of a fault, with single points of it and of the perfect crystal, in the DFT code, in which at least one calculation stopped for want of memory (16 atoms): 1,510 s on 16 vCPUs (Intel Xeon).", "a search of a guest's sites and forms on the learned potential PET-MAD (192 atoms): 46 s on 16 vCPUs (Intel Xeon).", "r²SCAN runs of the wide cell without a guest, in the DFT code (192 atoms): 142 s on 16 vCPUs (Intel Xeon 6975P-C).", "r²SCAN runs of the wide cell without a guest, in the DFT code (192 atoms): 38 s on one H100.", "r²SCAN relaxation and single point of a guest at one site, in the DFT code, 3 runs (193 atoms): 99 to 101 s each on one H100.", "r²SCAN relaxation and single point of a guest at one site, in the DFT code, 3 runs (193 atoms): 2,378 to 3,235 s each on 32 vCPUs (AMD EPYC 9755, Intel Xeon).", "PBEsol search for the perfect crystal's volume, in the DFT code (1 atoms): 5 s on 8 vCPUs (AMD EPYC).", "PBEsol single points on r²SCAN's structures, in the DFT code, 2 runs (193 atoms): 1,173 to 1,285 s each on 16 vCPUs (AMD EPYC 9755).", "RPBE search for the perfect crystal's volume, in the DFT code (1 atoms): 5 s on 8 vCPUs (AMD EPYC).", "RPBE single points on r²SCAN's structures, in the DFT code, 2 runs (193 atoms): 1,144 to 1,356 s each on 16 vCPUs (Intel Xeon 6975P-C)."]}